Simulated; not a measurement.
{"material": "Pnma Ni₂Ge(101) on R-3m CuRhO₂(10-14)", "family": "metals on semiconductors and insulators", "design": {"substrate": "CuRhO2", "film": "Ni2Ge", "fit": 1}, "method": "One abrupt interface between two stoichiometric slabs in vacuum, at 0 K, with the film strained to the substrate. Indices are on the axes of each space group's standard setting. Each crystal was relaxed beforehand in r²SCAN+rVV10 in VASP. The learned potential PET-MAD ranked its faces and endings, and with D3 chose the arrangement, and but for magnetic metals and some other magnets set the film's thinning and inner displacements and each slab's far face, which DFT holds as they are. r²SCAN+rVV10 in our DFT code (PAW, 480 eV, dipole correction) relaxed up to 6 Å on each side of the interface, and the same atoms of each slab alone, for up to three pairs of endings. The values are those of the pair with the highest work of separation less the cost of its two cuts, which is the potential's less what the bare slabs gain in DFT. That pair's bare substrate is then looked up in a table, made once beforehand, of the slabs that this library's calculations relaxed for the same cut of that face. The lowest in the same cell and on the same k-mesh is taken, unless one on another mesh, or in a smaller cell that tiles this one, is clearly lower. Any with more paired anions is passed over. The table's slab is run as it stands, in this cell and on this k-mesh, and here it's 0.37 J/m² lower than the search's own. So the work of separation, the substrate's bare levels and the dipole are that slab's. The bare film is the search's own, and may not be its lowest. The field that carries the joined cell's band edges to the interface is still fitted with the search's own slab. Band edges are those of the unstrained bulk crystals in HSE06, plus any spin–orbit shift, lined up by the atoms' potentials in each slab's middle, and followed to the interface along any field there. The spin–orbit shifts of CuRhO₂ are from r²SCAN in VASP.", "check_against_measurements": {"summary": "The barriers were compared with published measurements on 249 pairs, whatever face was measured and with a pair's two barriers related by its measured gap, and were 0.45 eV off for electrons and 0.53 for holes (root mean square), with the largest misses on wide gaps. Their differences between two substrates under one metal beat predicting none, though for electrons only narrowly without the gaps of over 5 eV, but those between two metals on one substrate didn't: they were 0.44 eV off against 0.38, though 70% of those measured at 0.2 eV or more had the right sign. The works were compared with those of 62 pairs, mostly from liquid drops on ceramics or glass and then raised by 28% (the median by which the solid metals' calculated surface energies exceed their liquids' measured surface tensions), and were 0.76 J/m² too high on average, most of all on nitrides, SiC and diamond, and their differences were worse than predicting none (1.04 against 0.54 J/m²). The dipole is unchecked. Where two metals' barriers were calculated to differ by 0.65 eV or more, the measured difference was typically a third of that, so a ranking of metals is the calculation's, and may not hold in real contacts. The 25 electron barriers that were calculated at 0.6 eV or less, with 1.5 eV or more for holes, were 0.5 eV too low on average. About a fifth of the library was added after this comparison: most of its magnets, ordered alloys and semimetals, every crystal of over 24 atoms, and those with Pr, Nd or a noble gas. Eleven electron barriers with those metals, seven of them Cr's, were then 0.77 eV off, or 0.43 without Cr on BN, which was 2.2 eV too low. Three more were stopped unfinished.", "properties": {"electron barrier": {"bar": "missed, with an error in a change of substrate of 0.63 eV, against a bar of 0.40 and 1.31 for predicting no change", "least_change_taken_as_resolved": "0.65 eV"}, "hole barrier": {"bar": "missed, with an error in a change of substrate of 0.80 eV, against a bar of 0.40 and 1.71 for predicting no change", "least_change_taken_as_resolved": "0.8 eV"}}, "failed": {"a barrier's change between two metals on one substrate": "an error of 0.44 eV, against a bar of 0.40 and 0.38 for predicting no change", "work of separation": "an error in a change of 1.04 J/m², against a bar of 0.45 and 0.54 for predicting no change"}}, "known_limit": "Against measurements of liquid metals on crystals with a gap, this method's works of separation did worse than predicting no change. They are those of ideal, clean faces, and can be many times the measured ones, above all on diamond, SiC and nitrides. Our DFT code often warns that a k-mesh, which is shifted off Γ, lacks the crystal's symmetry. For 107 bulk crystals with that warning, the HSE06 gaps were within 0.1 eV of VASP's. Its effect on the slabs is untested.", "warnings": ["Nothing tests how far the two crystals would react in time, or whether this interface could be grown. Other faces, endings or oxygen contents can give very different values."], "caution": "Some of these results are doubtful; see the notes after them.", "substrate": {"formula": "CuRhO2", "space_group": "R-3m", "lattice_lengths_A": [3.072, 3.072, 17.074], "face": "(10-14)", "cells_in_the_ending": 1, "outer_planes_before_relaxing": "O, CuRh at 1.3 Å, O at 2.3 Å, O at 2.6 Å", "on_the_relaxed_bare_face": "each element's outermost atom lies at a depth of 0.0 Å for O, 0.8 Å for Cu and 1.0 Å for Rh", "hse06_gap_eV": 2.27, "r2scan_rvv10_gap_without_spin_orbit_coupling_eV": 1.0, "spin_orbit_coupling_included": true, "bare_ionisation_energy_eV": 6.86, "bare_electron_affinity_eV": 4.59}, "film": {"formula": "Ni2Ge", "space_group": "Pnma", "lattice_lengths_A": [5.055, 3.787, 7.165], "face": "(101)", "cells_in_the_ending": 1, "outer_planes_before_relaxing": "NiGe, Ni₂Ge at 0.8 Å, Ni at 1.2 Å, NiGe at 2.3 Å", "on_the_relaxed_bare_face": "each element's outermost atom lies at a depth of 0.0 Å for Ge and 0.4 Å for Ni", "note": "The lattice lengths are the unstrained crystal's, and the bare levels the strained film's.", "bare_work_function_eV": 4.94}, "fit": "2 cells of Ni₂Ge(101) on 3 of CuRhO₂(10-14), with [010] along [3-2-1-1], in 61.8 Å² and 192 atoms; the film is strained by −2.3% and −4.8% in the plane and +5.3% along its normal", "values": {"electron_barrier_eV": 1.31, "hole_barrier_eV": 0.95, "work_of_separation_J_per_m2": 1.7, "shortest_distance_across_A": 1.85, "interface_dipole_eV": -0.97}, "standard_errors": {"electron_barrier_eV": 0.04, "hole_barrier_eV": 0.04, "work_of_separation_J_per_m2": 0.09, "interface_dipole_eV": 0.01}, "definitions": {"electron_barrier_eV": "The substrate's conduction edge less the Fermi level.", "hole_barrier_eV": "The Fermi level less the substrate's valence edge.", "work_of_separation_J_per_m2": "The energy to part the interface into two relaxed slabs, with the film still strained.", "shortest_distance_across_A": "The shortest distance between an atom of the substrate and one of the film.", "interface_dipole_eV": "How far joining raises the film's levels against the substrate's, from where a common vacuum level puts them.", "standard_errors": "Rough allowances for tied endings or joined cells, a field in a slab, charge in r²SCAN's bands or a semimetal's gap on the k-mesh. They aren't statistical, and leave out the method's own error."}, "search": ["the learned potential PET-MAD, with D3's dispersion, relaxed 32 placings of 2 pairs of endings, and has a work of separation of 2.20 J/m² for this one, against its own bare slabs", "CuRhO₂ ends, before relaxing and in one cell of its face, in O, CuRh at 1.3 Å, O at 2.3 Å, O at 2.6 Å", "Ni₂Ge ends, before relaxing and in one cell of its face, in NiGe, Ni₂Ge at 0.8 Å, Ni at 1.2 Å, NiGe at 2.3 Å"], "other_endings": ["with Ni₂Ge ending in NiGe, Ni₂ at 0.5 Å, NiGe at 1.1 Å, NiGe at 2.1 Å, the search's own cells rank 0.06 J/m² behind in the same DFT, and that pair was taken no further", "another pair of endings ties with the first, in this ranking or in the potential's alone, so its values could have come first"], "bonding": "shortest distance across 1.85 Å (Ge–O, the film's atom first); contacts within 1.17 times their covalent radii and 0.7 Å of both atoms' shortest: Ge–O 3.2 per nm² at 1.85–1.87 Å, Ni–O 6.5 per nm² at 1.90–1.95 Å, Ge–Rh 1.6 per nm² at 2.40 Å, Ni–Cu 8.1 per nm² at 2.41–2.71 Å, Ge–Cu 3.2 per nm² at 2.46–2.53 Å, Ni–Rh 1.6 per nm² at 2.59 Å", "structure": {"cell_A": [[3.072, 6.706, 0.0], [-6.144, 6.706, 0.0], [0.0, 0.0, 50.4]], "symbols": "O Cu Rh O O Cu Rh O O Cu Rh O O Cu Rh O O Cu Rh O O Cu Rh O O Cu Rh O O Cu Rh O O Cu Rh O O Cu Rh O O Cu Rh O O Cu Rh O O Cu Rh O O Cu Rh O O Cu Rh O O Cu Rh O O Cu Rh O O Cu Rh O O Cu Rh O O Cu Rh O O Cu Rh O O Cu Rh O O Cu Rh O O Cu Rh O O Cu Rh O O Cu Rh O O Cu Rh O O Cu Rh O O Cu Rh O O Cu Rh O Ge Ni Ni Ni Ge Ni Ni Ge Ni Ni Ni Ge Ge Ni Ni Ni Ge Ni Ni Ge Ni Ni Ni Ge Ge Ni Ni Ni Ge Ni Ni Ge Ni Ni Ni Ge Ge Ni Ni Ni Ge Ni Ni Ge Ni Ni Ni Ge Ge Ni Ni Ni Ge Ni Ni Ge Ni Ni Ni Ge Ge Ni Ni Ni Ge Ni Ni Ge Ni Ni Ni Ge", "substrate_atoms": 120, "positions_from_the_learned_potential_A": [[-3.08, 10.02, 7.57], [-1.54, 7.81, 9.25], [-1.54, 10.12, 8.66], [-4.61, 6.05, 9.68], [-3.08, 3.78, 9.99], [-3.08, 8.95, 11.0], [-3.07, 12.26, 10.86], [-3.07, 7.33, 11.89], [-4.61, 5.11, 12.19], [-1.54, 10.27, 13.15], [-1.54, 6.92, 13.15], [-1.54, 8.72, 14.12], [-3.07, 6.52, 14.44], [-3.07, 11.68, 15.41], [-3.07, 8.32, 15.41], [-3.07, 10.12, 16.38], [-1.54, 7.93, 16.7], [-4.61, 6.38, 17.67], [-1.54, 9.73, 17.67], [-1.54, 11.53, 18.63], [-0.0, 9.34, 18.96], [-3.07, 7.78, 19.92], [-3.07, 11.14, 19.92], [-3.07, 12.94, 20.89], [-1.54, 10.74, 21.21], [-1.54, 9.19, 22.18], [-4.61, 5.84, 22.18], [-1.54, 7.64, 23.15], [-3.07, 5.44, 23.47], [-3.08, 10.61, 24.45], [-3.07, 7.26, 24.44], [-3.09, 9.06, 25.4], [-1.53, 6.84, 25.72], [-4.6, 5.25, 26.55], [-1.54, 8.64, 26.71], [-1.62, 10.45, 27.57], [-0.03, 8.06, 27.85], [-2.85, 6.53, 28.57], [-3.14, 11.01, 28.8], [-1.51, 11.6, 29.87], [-0.0, 3.31, 7.57], [-4.61, 7.81, 9.25], [1.53, 3.41, 8.66], [1.54, 6.05, 9.68], [-3.08, 10.48, 9.99], [-0.0, 2.24, 11.0], [-0.0, 5.55, 10.86], [-0.0, 0.63, 11.89], [1.54, 5.11, 12.19], [1.54, 3.56, 13.15], [-4.61, 6.92, 13.15], [-4.61, 8.72, 14.12], [-3.07, 13.23, 14.44], [0.0, 4.97, 15.41], [0.0, 1.62, 15.41], [0.0, 3.42, 16.38], [-4.61, 7.93, 16.7], [1.54, 6.38, 17.67], [-4.61, 9.73, 17.67], [1.54, 4.83, 18.63], [-3.07, 9.34, 18.96], [0.0, 1.08, 19.92], [-0.0, 4.43, 19.92], [0.0, 6.23, 20.89], [1.54, 4.04, 21.21], [-4.61, 9.19, 22.18], [1.54, 5.84, 22.18], [-4.61, 7.64, 23.15], [-3.07, 12.15, 23.47], [-0.03, 3.9, 24.46], [0.0, 0.54, 24.43], [-0.02, 2.33, 25.41], [-4.6, 6.86, 25.7], [1.5, 5.19, 26.51], [-4.62, 8.62, 26.72], [1.52, 3.73, 27.59], [-3.07, 8.19, 27.89], [0.25, 1.73, 29.65], [-0.03, 4.18, 28.78], [1.35, 4.92, 30.01], [-0.0, 10.02, 7.57], [1.53, 7.81, 9.25], [-1.54, 3.41, 8.66], [-1.54, 6.05, 9.68], [-0.0, 3.78, 9.99], [-0.0, 8.95, 11.0], [-3.07, 5.55, 10.86], [-0.0, 7.33, 11.89], [-1.54, 5.11, 12.19], [-1.54, 3.56, 13.15], [1.54, 6.92, 13.15], [-1.54, 2.01, 14.12], [-0.0, 6.52, 14.44], [-3.07, 4.97, 15.41], [-0.0, 8.32, 15.41], [-3.07, 3.42, 16.38], [1.54, 7.93, 16.7], [-1.54, 6.38, 17.67], [-1.54, 3.02, 17.67], [-1.54, 4.83, 18.63], [-0.0, 2.63, 18.96], [-0.0, 7.78, 19.92], [-3.07, 4.43, 19.92], [-3.07, 6.23, 20.89], [-1.54, 4.04, 21.21], [-1.54, 2.48, 22.18], [-1.54, 5.84, 22.18], [1.54, 7.64, 23.15], [-0.0, 5.44, 23.47], [-3.04, 3.89, 24.45], [0.0, 7.25, 24.44], [0.02, 9.05, 25.41], [1.54, 6.81, 25.69], [-1.55, 5.22, 26.6], [-1.53, 1.84, 26.73], [-1.53, 3.62, 27.56], [0.03, 1.23, 27.86], [-0.41, 6.95, 29.26], [-3.09, 4.14, 28.73], [-1.57, 4.24, 30.03], [0.23, 2.24, 42.83], [1.01, 7.92, 42.45], [-3.87, 8.05, 42.02], [-2.95, 5.66, 42.15], [-2.57, 3.47, 42.34], [-0.04, 0.35, 41.49], [-0.82, 2.69, 40.7], [-4.32, 6.25, 40.43], [-2.26, 7.35, 40.26], [0.05, 8.35, 40.14], [-4.77, 8.46, 39.62], [2.11, 7.45, 39.37], [-2.32, 3.36, 38.59], [-3.13, 5.71, 38.34], [-0.24, 2.45, 37.77], [-5.49, 6.77, 37.83], [-3.5, 7.9, 37.6], [0.54, 8.14, 37.25], [-1.68, 7.1, 36.39], [2.38, 7.35, 36.04], [-4.85, 8.49, 35.8], [-3.97, 6.08, 35.89], [-1.11, 2.8, 35.28], [-1.88, 5.18, 35.06], [-3.22, 7.73, 34.3], [-5.55, 6.8, 34.05], [-1.17, 6.83, 33.41], [1.1, 7.91, 33.33], [0.07, 2.29, 33.18], [-3.55, 5.88, 32.74], [-4.14, 8.23, 32.24], [-1.63, 5.14, 31.7], [-1.26, 2.78, 31.31], [-0.26, 0.48, 31.69], [-2.2, 7.28, 31.02], [-4.48, 6.63, 30.56], [1.77, 5.59, 42.83], [-0.52, 4.57, 42.45], [-2.33, 11.41, 42.02], [-1.41, 9.01, 42.15], [-1.03, 6.82, 42.34], [1.5, 3.7, 41.49], [0.72, 6.04, 40.7], [-2.78, 9.6, 40.43], [-0.72, 10.71, 40.26], [-1.49, 5.0, 40.14], [-3.23, 11.81, 39.62], [0.58, 4.1, 39.37], [-0.79, 6.71, 38.59], [-1.59, 9.06, 38.34], [1.3, 5.8, 37.77], [-3.95, 10.12, 37.83], [-1.96, 11.25, 37.6], [-0.99, 4.79, 37.25], [-3.22, 3.75, 36.39], [0.81, 4.0, 36.0], [-3.33, 11.82, 35.77], [-2.43, 9.45, 35.84], [0.44, 6.23, 35.31], [-0.36, 8.54, 35.01], [-1.66, 11.15, 34.27], [-4.07, 10.12, 33.99], [-2.67, 3.59, 33.41], [-0.27, 4.51, 33.5], [1.69, 5.68, 33.3], [-1.85, 9.15, 32.98], [-2.69, 11.47, 32.23], [-0.13, 8.28, 31.34], [0.53, 6.09, 31.32], [1.24, 3.74, 31.48], [-0.76, 10.48, 31.24], [-2.92, 9.48, 30.66]], "relaxed_positions_A": [[-3.08, 10.02, 7.57], [-1.54, 7.81, 9.25], [-1.54, 10.12, 8.66], [-4.61, 6.05, 9.68], [-3.08, 3.78, 9.99], [-3.08, 8.95, 11.0], [-3.07, 12.26, 10.86], [-3.07, 7.33, 11.89], [-4.61, 5.11, 12.19], [-1.54, 10.27, 13.15], [-1.54, 6.92, 13.15], [-1.54, 8.72, 14.12], [-3.07, 6.52, 14.44], [-3.07, 11.68, 15.41], [-3.07, 8.32, 15.41], [-3.07, 10.12, 16.38], [-1.54, 7.93, 16.7], [-4.61, 6.38, 17.67], [-1.54, 9.73, 17.67], [-1.54, 11.53, 18.63], [0.0, 9.34, 18.96], [-3.07, 7.78, 19.92], [-3.07, 11.14, 19.92], [-3.07, 12.94, 20.89], [-1.54, 10.74, 21.21], [-1.54, 9.19, 22.18], [-4.61, 5.84, 22.18], [-1.54, 7.64, 23.15], [-3.07, 5.44, 23.47], [-3.08, 10.61, 24.45], [-3.07, 7.26, 24.44], [-3.08, 9.06, 25.41], [-1.53, 6.83, 25.72], [-4.61, 5.25, 26.53], [-1.55, 8.64, 26.71], [-1.62, 10.45, 27.55], [-0.03, 8.07, 27.86], [-2.85, 6.51, 28.52], [-3.15, 11.0, 28.8], [-1.51, 11.66, 29.83], [-0.0, 3.31, 7.57], [-4.61, 7.81, 9.25], [1.53, 3.41, 8.66], [1.54, 6.05, 9.68], [-3.08, 10.48, 9.99], [-0.0, 2.24, 11.0], [-0.0, 5.55, 10.86], [-0.0, 0.63, 11.89], [1.54, 5.11, 12.19], [1.54, 3.56, 13.15], [-4.61, 6.92, 13.15], [-4.61, 8.72, 14.12], [-3.07, 13.23, 14.44], [0.0, 4.97, 15.41], [0.0, 1.62, 15.41], [0.0, 3.42, 16.38], [-4.61, 7.93, 16.7], [1.54, 6.38, 17.67], [-4.61, 9.73, 17.67], [1.54, 4.83, 18.63], [-3.07, 9.34, 18.96], [0.0, 1.08, 19.92], [0.0, 4.43, 19.92], [0.0, 6.23, 20.89], [1.54, 4.04, 21.21], [-4.61, 9.19, 22.18], [1.54, 5.84, 22.18], [-4.61, 7.64, 23.15], [-3.07, 12.15, 23.47], [-0.01, 3.89, 24.46], [-0.0, 0.54, 24.43], [-0.02, 2.33, 25.42], [-4.6, 6.85, 25.69], [1.5, 5.19, 26.51], [-4.62, 8.61, 26.73], [1.51, 3.72, 27.59], [-3.06, 8.2, 27.91], [0.17, 1.66, 29.62], [-0.04, 4.16, 28.81], [1.33, 4.96, 30.01], [-0.0, 10.02, 7.57], [1.53, 7.81, 9.25], [-1.54, 3.41, 8.66], [-1.54, 6.05, 9.68], [-0.0, 3.78, 9.99], [-0.0, 8.95, 11.0], [-3.07, 5.55, 10.86], [-0.0, 7.33, 11.89], [-1.54, 5.11, 12.19], [-1.54, 3.56, 13.15], [1.54, 6.92, 13.15], [-1.54, 2.01, 14.12], [0.0, 6.52, 14.44], [-3.07, 4.97, 15.41], [0.0, 8.32, 15.41], [-3.07, 3.42, 16.38], [1.54, 7.93, 16.7], [-1.54, 6.38, 17.67], [-1.54, 3.02, 17.67], [-1.54, 4.83, 18.63], [0.0, 2.63, 18.96], [0.0, 7.78, 19.92], [-3.07, 4.43, 19.92], [-3.07, 6.23, 20.89], [-1.54, 4.04, 21.21], [-1.54, 2.48, 22.18], [-1.54, 5.84, 22.18], [1.54, 7.64, 23.15], [0.0, 5.44, 23.47], [-3.06, 3.89, 24.45], [-0.0, 7.25, 24.43], [0.01, 9.05, 25.41], [1.53, 6.79, 25.68], [-1.54, 5.2, 26.6], [-1.54, 1.84, 26.72], [-1.53, 3.6, 27.57], [0.01, 1.2, 27.83], [-0.42, 6.95, 29.26], [-3.09, 4.13, 28.73], [-1.58, 4.23, 30.07], [0.24, 2.22, 42.87], [1.02, 7.9, 42.49], [-3.86, 8.03, 42.05], [-2.94, 5.64, 42.19], [-2.56, 3.45, 42.38], [-0.03, 0.32, 41.52], [-0.81, 2.67, 40.74], [-4.31, 6.23, 40.46], [-2.25, 7.33, 40.29], [0.06, 8.33, 40.18], [-4.76, 8.44, 39.66], [2.12, 7.43, 39.41], [-2.31, 3.33, 38.63], [-3.12, 5.69, 38.38], [-0.23, 2.43, 37.81], [-5.48, 6.75, 37.87], [-3.49, 7.87, 37.64], [0.55, 8.12, 37.28], [-1.67, 7.08, 36.43], [2.38, 7.33, 36.09], [-4.83, 8.46, 35.85], [-3.94, 6.06, 35.92], [-1.09, 2.78, 35.27], [-1.86, 5.15, 35.09], [-3.23, 7.73, 34.31], [-5.55, 6.81, 34.1], [-1.2, 6.84, 33.46], [1.09, 7.89, 33.36], [0.08, 2.29, 33.21], [-3.56, 5.9, 32.72], [-4.13, 8.26, 32.23], [-1.61, 5.17, 31.69], [-1.18, 2.78, 31.31], [-0.24, 0.49, 31.72], [-2.2, 7.3, 31.03], [-4.49, 6.65, 30.57], [1.78, 5.57, 42.87], [-0.51, 4.55, 42.49], [-2.32, 11.39, 42.05], [-1.4, 8.99, 42.19], [-1.02, 6.8, 42.38], [1.51, 3.68, 41.52], [0.73, 6.02, 40.74], [-2.77, 9.58, 40.46], [-0.71, 10.68, 40.29], [-1.48, 4.98, 40.18], [-3.22, 11.79, 39.66], [0.59, 4.08, 39.41], [-0.78, 6.69, 38.63], [-1.58, 9.04, 38.38], [1.31, 5.78, 37.81], [-3.94, 10.1, 37.87], [-1.95, 11.23, 37.64], [-0.98, 4.77, 37.28], [-3.21, 3.73, 36.43], [0.82, 3.98, 36.05], [-3.31, 11.8, 35.81], [-2.4, 9.42, 35.86], [0.47, 6.19, 35.31], [-0.34, 8.53, 35.05], [-1.64, 11.14, 34.3], [-4.09, 10.13, 34.04], [-2.66, 3.6, 33.37], [-0.29, 4.52, 33.49], [1.7, 5.67, 33.29], [-1.86, 9.17, 32.99], [-2.64, 11.5, 32.27], [-0.1, 8.31, 31.37], [0.54, 6.13, 31.32], [1.3, 3.8, 31.51], [-0.8, 10.46, 31.17], [-2.91, 9.5, 30.66]], "largest_force_eV_per_A": 0.028}, "notes_on_the_results": {"warnings": ["Alone, the slab of CuRhO₂ carries a field, by which its bare levels were moved 0.14 eV.", "Alone, the slab of CuRhO₂ has states deep in its gap, as a face that isn't fully reconstructed does. Its bare levels, the dipole and the work may therefore be far from a real surface's, and so may the line-up where the crystals hardly bond.", "The joined cell has rearranged, moving an atom of O in CuRhO₂ by 2.0 Å, and another search could end elsewhere.", "Alone, the slab of CuRhO₂ has rearranged, moving an atom of O by 2.4 Å. Its bare levels are that slab's, and the work is measured against it.", "The method joins the film to the table's slab again only where under 0.5 J/m² of work is left, so this joined cell is the search's own, and may not be the lowest. A lower one would have a higher work, and could have another line-up and dipole.", "The comparison with measurements had each search's own bare slabs and joined cell, so it doesn't test a work that is found this way."]}, "run_times": ["structure search with the learned potential PET-MAD and D3 (192 atoms): 498 s on 16 vCPUs (AMD EPYC).", "r²SCAN+rVV10 potentials and edges of a bulk crystal in our DFT code (4 atoms): 7 s on 16 vCPUs (AMD EPYC).", "HSE06 band edges of a bulk crystal in our DFT code (4 atoms): 7 s on 16 vCPUs (AMD EPYC).", "r²SCAN+rVV10 relaxation of a slab in our DFT code, 5 runs (72 to 192 atoms): 173 to 2,570 s each on 16 vCPUs (AMD EPYC, Intel Xeon).", "r²SCAN+rVV10 single point of a slab in our DFT code, 2 runs (192 atoms): 466 to 762 s each on 60 vCPUs (Intel Xeon).", "r²SCAN+rVV10 single point of a slab in our DFT code, 3 runs (72 to 120 atoms): 140 to 404 s each on 16 vCPUs (AMD EPYC, Intel Xeon).", "r²SCAN+rVV10 single point of the table's slab in our DFT code (120 atoms): 404 s on 16 vCPUs (Intel Xeon).", "HSE06 band edges of CuRhO₂, at listed points and over the zone, in our DFT code (4 atoms): 11 s on 16 vCPUs (AMD EPYC)."]}